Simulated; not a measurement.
{"formula": "Ti8CoAg3", "space_group": "P4/mmm", "property": "magnetocrystalline anisotropy and orbital moments", "method": {"name": "r²SCAN with spin–orbit coupling, in the projected form, by second variation, summed by tetrahedra", "program": "dft", "known_error": "On 20 ferromagnetic metals in our tests, given their measured structures and orders, it had the measured easy direction for 16 and the anisotropy constant within a factor of two for 10, but another order can reverse its sign. r²SCAN has no unique form for spins that can tilt. On 60 random magnets with small cells, in the DFT code but with smearing, older PAW data and coarser k-meshes, the spin–orbit part in its multicollinear form, which we trust less, differed from the projected form's by a median of 21%, and had the other sign for 6. In the projected form, second variation came within 10% of self-consistent runs for 56 of the 58 of those that had both."}, "notes": ["The anisotropy is for 0 K, and includes the dipolar energy. We haven't tested the orbital moments against measurements.", "An element's sites are numbered as they come in the structure.", "The remaining notes are on the crystal's structure and ground state.", "r²SCAN can give a metal moments that are too large, or that the real one lacks, and can choose the wrong order."], "caution": "The crystal's structure or ground state is in some doubt; see the notes after the results.", "values": {"anisotropy_constant_MJ_per_m3": -0.0009, "anisotropy_energy_meV_per_magnetic_atom": -0.0012, "easy_plane_at_right_angles_to": "c", "direction_is_clear_of_the_k_point_error": false, "orbital_moments_μB": {"spins along c": {"Ti1": -0.002, "Ti3": -0.005, "Co": 0.037}, "spins along a": {"Ti1": -0.002, "Ti3": -0.006, "Co": 0.039}}}, "structure": {"cell": {"a": 2.952, "c": 22.621}, "sites": [["Ti", "2g", 0, 0, 0.1493], ["Ti", "2g", 0, 0, 0.3285], ["Ti", "2h", 0.5, 0.5, 0.0669], ["Ti", "2h", 0.5, 0.5, 0.4103], ["Co", "1a", 0, 0, 0], ["Ag", "1b", 0, 0, 0.5], ["Ag", "2h", 0.5, 0.5, 0.2389]], "relaxed_in": "r²SCAN", "starting_structure": "a guess, made by putting other elements into another crystal's structure, and relaxing or resizing it with learned potentials"}, "ground_state": {"method": "r²SCAN", "program": "dft", "energy_above_hull_meV_per_atom": 0, "magnetic_order": "ferromagnetic", "kind_of_order_is_decided_in_this_method": false}, "notes_on_the_results": {"notes": ["Spin–orbit coupling is added to the collinear state by second variation. In r²SCAN the spin moments within atomic spheres are Ti1 −0.06, Ti3 −0.12, Co 1.22 μB.", "The spins come out lying in the plane at right angles to c. Along c they cost 0.0012 meV per magnetic atom more, so K = −0.0009 MJ/m³, to within about 0.0013 from the k-points and how they are summed. K is too near its error, so which direction is easier isn't settled.", "In meV per magnetic atom, the energy along a less that along c is made of +0.0065 from spin–orbit coupling in second variation with smearing, +0.0019 from removing the smearing and −0.0096 from the dipolar fields between the atoms (without a sample's shape). Half the change in each element's spin–orbit energy is Ti +0.0028, Co −0.0006, Ag +0.0038. That splits what two elements cause together equally between them, and would add up to the first part if second order were exact.", "Orbital moments are means over a site's atoms, projected on orthogonalised (Löwdin) atomic orbitals, in second variation, and positive where parallel to the atom's spin.", "The dipolar part is summed over the spin density of the run without spin–orbit coupling. It leaves out each atom's field on itself, taking an atom to be all the points that lie nearest to it. With touching spheres as the atoms, it would be −0.0088 meV per magnetic atom, in place of −0.0096.", "In its projected form, r²SCAN sees the spin density only along the direction that is being tested, so a tilt of the spins away from that direction has no exchange field.", "The finest k-mesh has 1,568 points. The directions' energies are summed on it by tetrahedra, which have no smearing but converge more slowly with the k-mesh. The density, the spin and orbital moments and the elements' shares have a Gaussian smearing of 0.1 eV. The PAW data and the cutoff, of 561 eV, are the defaults of the DFT code.", "The remaining notes are on the crystal's structure and ground state.", "The magnetic order is undecided, since the lowest states are too close to rank with confidence."]}, "run_times": {"this_property": ["r²SCAN single point (12 atoms, 196 k-points, spin-polarised): 34 s on 4 vCPUs (Intel Xeon).", "NumPy and SciPy, dipolar sum over the spin density: 10 s on 4 vCPUs (Intel Xeon).", "r²SCAN single point with force-theorem magnetic anisotropy, continued from the converged state, 2 runs (12 atoms, 196 k-points, spin-polarised): 99 s and 4.5 min (1,568-point k-mesh for the non-self-consistent bands) on 4 vCPUs (Intel Xeon).", "Together these used 28 vCPU-minutes."]}}